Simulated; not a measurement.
{"material": "P4/mbm RbAlF₄(001) on P6₃mc MgTe(10-10)", "family": "junctions of semiconductors and insulators", "design": {"substrate": "MgTe", "film": "RbAlF4", "fit": 1}, "method": "One abrupt interface between two stoichiometric slabs in vacuum, at 0 K, with the film strained to the substrate. Indices are on the axes of each space group's standard setting. Each crystal was relaxed beforehand in r²SCAN+rVV10 in VASP. The learned potential PET-MAD ranked its faces and endings, and with D3 chose the arrangement, and but for magnetic metals and some other magnets set the film's thinning and inner displacements and each slab's far face, which DFT holds as they are. r²SCAN+rVV10 in our DFT code (PAW, 480 eV, dipole correction) relaxed up to 6 Å on each side of the interface, and the same atoms of each slab alone, for up to three pairs of endings. The values are those of the pair with the highest work of separation less the cost of its two cuts, which is the potential's less what the bare slabs gain in DFT. Band edges are those of the unstrained bulk crystals in HSE06, plus any spin–orbit shift from r²SCAN in VASP, lined up by the atoms' potentials in each slab's middle, and followed to the interface along any field there.", "check_against_measurements": {"summary": "The valence offsets were compared with published measurements on 103 pairs, whatever face was measured, and the conduction offsets on 40, many of them derived from measured gaps. They were 0.91 and 0.93 eV off (root mean square). Half of the valence offsets were within 0.38 eV, but 19 missed by over 1 eV, and the worst by 3.9 eV. Sorted afterwards, those with a face that is said to be made neutral by a partly filled plane, or with a warning of a field, did no better than predicting no change, and those with a gap of over 6 eV were about 1.2 eV off. The work and the dipole are unchecked. About a fifth of the library was added after this comparison: most of its magnets, ordered alloys and semimetals, every crystal of over 24 atoms, and those with Pr, Nd or a noble gas.", "properties": {"valence offset": {"bar": "missed, with a mean error in a change of 0.92 eV, against a bar of 0.35 and 1.76 for predicting no change", "least_change_taken_as_resolved": "0.95 eV"}, "conduction offset": {"bar": "missed, with a mean error in a change of 0.70 eV, against a bar of 0.35 and 1.42 for predicting no change", "least_change_taken_as_resolved": "0.95 eV"}}}, "warnings": ["Nothing tests how far the two crystals would react in time, or whether this interface could be grown. Other faces, endings or oxygen contents can give very different values."], "caution": "Some of these results are doubtful; see the notes after them.", "substrate": {"formula": "MgTe", "space_group": "P6_3mc", "lattice_lengths_A": [4.554, 4.554, 7.436], "face": "(10-10)", "cells_in_the_ending": 1, "outer_planes_before_relaxing": "MgTe, MgTe at 1.3 Å", "on_the_relaxed_bare_face": "each element's outermost atom lies at a depth of 0.0 Å for Te and 0.9 Å for Mg", "hse06_gap_eV": 3.11, "r2scan_rvv10_gap_without_spin_orbit_coupling_eV": 3.15, "spin_orbit_coupling_included": true, "bare_ionisation_energy_eV": 6.28, "bare_electron_affinity_eV": 3.17}, "film": {"formula": "RbAlF4", "space_group": "P4/mbm", "lattice_lengths_A": [5.074, 5.074, 6.233], "face": "(001)", "cells_in_the_ending": 1, "outer_planes_before_relaxing": "Rb, F₂ at 1.4 Å (the cut goes through a plane of Rb₂, and leaves it partly filled, with Rb)", "on_the_relaxed_bare_face": "each element's outermost atom lies at a depth of 0.0 Å for Rb, 0.8 Å for F and 2.6 Å for Al", "note": "The lattice lengths are the unstrained crystal's, and the bare levels the strained film's.", "hse06_gap_eV": 9.66, "r2scan_rvv10_gap_without_spin_orbit_coupling_eV": 8.23, "spin_orbit_coupling_included": true, "bare_ionisation_energy_eV": 7.33, "bare_electron_affinity_eV": -2.33}, "fit": "4 cells of RbAlF₄(001) on 3 of MgTe(10-10), with [110] along [0001], in 101.6 Å² and 204 atoms; the film is strained by +3.6% and −4.8% in the plane and +0.5% along its normal", "values": {"valence_offset_eV": -1.09, "conduction_offset_eV": 5.46, "work_of_separation_J_per_m2": 0.09, "shortest_distance_across_A": 3.86, "interface_dipole_eV": -0.04, "alignment": "straddling (type I), with the lower conduction edge in MgTe and the higher valence edge in MgTe"}, "standard_errors": {}, "definitions": {"valence_offset_eV": "The film's valence edge less the substrate's.", "conduction_offset_eV": "The film's conduction edge less the substrate's.", "work_of_separation_J_per_m2": "The energy to part the interface into two relaxed slabs, with the film still strained.", "shortest_distance_across_A": "The shortest distance between an atom of the substrate and one of the film.", "interface_dipole_eV": "How far joining raises the film's levels against the substrate's, from where a common vacuum level puts them."}, "search": ["the learned potential PET-MAD, with D3's dispersion, relaxed 32 placings, and has a work of separation of 0.14 J/m² for this one", "MgTe ends, before relaxing and in one cell of its face, in MgTe, MgTe at 1.3 Å", "RbAlF₄ ends, before relaxing and in one cell of its face, in Rb, F₂ at 1.4 Å (the cut goes through a plane of Rb₂, and leaves it partly filled, with Rb)"], "other_endings": [], "bonding": "shortest distance across 3.86 Å (Rb–Te, the film's atom first); contacts within 1.17 times their covalent radii and 0.7 Å of both atoms' shortest: Rb–Te 3.0 per nm² at 3.86–4.16 Å", "structure": {"cell_A": [[0.0, 7.436, 0.0], [-13.663, 0.0, 0.0], [0.0, 0.0, 51.84]], "symbols": "Mg Te Mg Te Mg Te Mg Te Mg Te Mg Te Mg Te Mg Te Mg Te Mg Te Mg Te Mg Te Mg Te Mg Te Mg Te Mg Te Mg Te Mg Te Mg Te Mg Te Mg Te Mg Te Mg Te Mg Te Mg Te Mg Te Mg Te Mg Te Mg Te Mg Te Rb F F Al Al F F F F F F Rb Rb F F Al Al F F F F F F Rb Rb F F Al Al F F F F F F Rb Rb F F Al Al F F F F F F Rb Rb F F Al Al F F F F F F Rb Rb F F Al Al F F F F F F Rb Rb F F Al Al F F F F F F Rb Rb F F Al Al F F F F F F Rb Rb F F Al Al F F F F F F Rb Rb F F Al Al F F F F F F Rb Rb F F Al Al F F F F F F Rb Rb F F Al Al F F F F F F Rb", "substrate_atoms": 60, "positions_from_the_learned_potential_A": [[-4.55, 6.94, 7.44], [-4.56, 4.42, 6.58], [-6.83, 3.75, 8.0], [-6.83, 0.88, 8.14], [-6.83, 7.42, 10.8], [-6.83, 4.64, 10.71], [-9.11, 3.74, 12.05], [-9.11, 0.95, 12.05], [-4.55, 0.02, 14.68], [-4.55, 4.66, 14.68], [-6.83, 3.74, 16.0], [-6.83, 0.95, 16.0], [-6.83, 0.02, 18.63], [-6.83, 4.66, 18.63], [-9.11, 3.69, 19.85], [-9.11, 0.91, 19.99], [-4.52, 0.0, 22.67], [-4.54, 4.58, 22.54], [-6.82, 3.18, 23.12], [-6.81, 0.69, 24.07], [-13.66, 6.94, 7.44], [-0.0, 4.42, 6.58], [-2.28, 3.75, 8.0], [-2.27, 0.88, 8.14], [-2.28, 7.42, 10.8], [-2.28, 4.64, 10.71], [-4.55, 3.74, 12.05], [-4.55, 0.95, 12.05], [-0.0, 0.02, 14.68], [-0.0, 4.66, 14.68], [-2.28, 3.74, 16.0], [-2.28, 0.95, 16.0], [-2.28, 0.02, 18.63], [-2.28, 4.66, 18.63], [-4.55, 3.7, 19.86], [-4.55, 0.91, 19.98], [-13.65, 7.43, 22.69], [-13.65, 4.57, 22.56], [-2.27, 3.16, 23.16], [-2.26, 0.69, 24.15], [-9.11, 6.94, 7.44], [-9.11, 4.42, 6.58], [-11.39, 3.75, 8.0], [-11.38, 0.88, 8.14], [-11.39, 7.42, 10.8], [-11.39, 4.64, 10.71], [-13.66, 3.74, 12.05], [-13.66, 0.95, 12.05], [-9.11, 0.02, 14.68], [-9.11, 4.66, 14.68], [-11.39, 3.74, 16.0], [-11.39, 0.95, 16.0], [-11.39, 0.02, 18.63], [-11.39, 4.66, 18.63], [-13.66, 3.7, 19.88], [-13.66, 0.91, 20.0], [-9.11, 0.01, 22.67], [-9.1, 4.59, 22.52], [-11.37, 3.18, 23.18], [-11.37, 0.69, 24.15], [-3.31, 2.25, 45.26], [-5.02, 0.39, 44.45], [-5.02, 4.1, 44.45], [-5.01, 0.39, 42.68], [-5.01, 4.11, 42.68], [-6.72, 4.55, 42.69], [-3.31, 3.67, 42.69], [-4.66, 5.97, 42.68], [-5.37, 2.25, 42.67], [-5.01, 0.39, 40.92], [-5.01, 4.11, 40.92], [-3.3, 2.25, 39.53], [-6.72, 2.25, 39.53], [-5.01, 0.39, 38.16], [-5.01, 4.11, 38.16], [-5.01, 0.39, 36.4], [-5.01, 4.11, 36.4], [-6.72, 4.54, 36.39], [-3.3, 3.68, 36.4], [-4.64, 5.97, 36.39], [-5.38, 2.25, 36.4], [-5.01, 0.39, 34.63], [-5.01, 4.11, 34.63], [-3.3, 2.25, 33.26], [-6.72, 2.25, 33.26], [-4.85, 0.4, 31.91], [-5.18, 4.11, 31.9], [-5.02, 0.35, 30.14], [-5.01, 4.07, 30.14], [-6.72, 4.44, 29.93], [-3.3, 3.66, 30.4], [-4.66, 5.93, 30.17], [-5.37, 2.21, 30.16], [-5.22, 0.31, 28.4], [-4.82, 4.04, 28.39], [-6.73, 2.32, 27.52], [-10.14, 2.25, 45.26], [-11.85, 0.39, 44.45], [-11.85, 4.1, 44.45], [-11.85, 0.39, 42.68], [-11.85, 4.11, 42.68], [-13.55, 4.55, 42.69], [-10.14, 3.67, 42.69], [-11.49, 5.97, 42.68], [-12.2, 2.25, 42.67], [-11.85, 0.39, 40.92], [-11.84, 4.11, 40.92], [-10.14, 2.25, 39.53], [-13.55, 2.25, 39.53], [-11.84, 0.39, 38.16], [-11.84, 4.11, 38.16], [-11.84, 0.39, 36.4], [-11.84, 4.11, 36.4], [-13.55, 4.54, 36.39], [-10.13, 3.68, 36.4], [-11.47, 5.97, 36.39], [-12.22, 2.25, 36.4], [-11.84, 0.39, 34.63], [-11.84, 4.11, 34.63], [-10.14, 2.25, 33.26], [-13.55, 2.25, 33.26], [-11.67, 0.39, 31.91], [-12.0, 4.11, 31.9], [-11.85, 0.35, 30.14], [-11.84, 4.06, 30.14], [-13.55, 4.44, 29.94], [-10.14, 3.66, 30.4], [-11.48, 5.92, 30.16], [-12.21, 2.2, 30.17], [-12.06, 0.31, 28.4], [-11.67, 4.02, 28.39], [-13.56, 2.3, 27.45], [-6.72, 5.97, 45.26], [-8.43, 4.11, 44.45], [-8.44, 0.39, 44.45], [-8.43, 4.11, 42.68], [-8.43, 0.39, 42.68], [-10.14, 0.83, 42.69], [-6.72, 7.39, 42.69], [-8.07, 2.25, 42.68], [-8.79, 5.97, 42.67], [-8.43, 4.11, 40.92], [-8.43, 0.39, 40.92], [-6.72, 5.97, 39.53], [-10.14, 5.97, 39.53], [-8.43, 4.11, 38.16], [-8.43, 0.39, 38.16], [-8.43, 4.11, 36.4], [-8.43, 0.39, 36.4], [-10.14, 0.82, 36.39], [-6.72, 7.4, 36.4], [-8.05, 2.25, 36.39], [-8.8, 5.97, 36.4], [-8.43, 4.11, 34.63], [-8.42, 0.39, 34.63], [-6.72, 5.97, 33.26], [-10.14, 5.97, 33.26], [-8.27, 4.11, 31.9], [-8.6, 0.4, 31.9], [-8.44, 4.07, 30.14], [-8.42, 0.35, 30.14], [-10.14, 0.72, 29.92], [-6.72, 7.38, 30.41], [-8.08, 2.21, 30.15], [-8.79, 5.93, 30.17], [-8.63, 4.04, 28.39], [-8.23, 0.3, 28.39], [-10.17, 6.06, 27.5], [-13.55, 5.97, 45.26], [-1.6, 4.11, 44.45], [-1.6, 0.39, 44.45], [-1.6, 4.11, 42.68], [-1.6, 0.39, 42.68], [-3.31, 0.83, 42.69], [-13.55, 7.39, 42.69], [-1.24, 2.25, 42.68], [-1.96, 5.97, 42.67], [-1.6, 4.11, 40.92], [-1.6, 0.39, 40.92], [-13.55, 5.97, 39.53], [-3.3, 5.97, 39.53], [-1.59, 4.11, 38.16], [-1.6, 0.39, 38.16], [-1.59, 4.11, 36.4], [-1.6, 0.39, 36.4], [-3.3, 0.82, 36.39], [-13.55, 7.4, 36.4], [-1.22, 2.25, 36.39], [-1.97, 5.97, 36.4], [-1.59, 4.11, 34.63], [-1.59, 0.39, 34.63], [-13.55, 5.97, 33.26], [-3.3, 5.97, 33.26], [-1.44, 4.11, 31.9], [-1.77, 0.39, 31.91], [-1.6, 4.07, 30.14], [-1.59, 0.35, 30.14], [-3.31, 0.72, 29.92], [-13.55, 7.37, 30.42], [-1.24, 2.2, 30.16], [-1.96, 5.92, 30.16], [-1.78, 4.03, 28.39], [-1.39, 0.31, 28.4], [-3.3, 6.07, 27.5]], "relaxed_positions_A": [[-4.55, 6.94, 7.44], [-4.56, 4.42, 6.58], [-6.83, 3.75, 8.0], [-6.83, 0.88, 8.14], [-6.83, 7.42, 10.8], [-6.83, 4.64, 10.71], [-9.11, 3.74, 12.05], [-9.11, 0.95, 12.05], [-4.55, 0.02, 14.68], [-4.55, 4.66, 14.68], [-6.83, 3.74, 16.0], [-6.83, 0.95, 16.0], [-6.83, 0.02, 18.63], [-6.83, 4.66, 18.63], [-9.11, 3.7, 19.9], [-9.11, 0.91, 19.98], [-4.53, 0.02, 22.68], [-4.54, 4.59, 22.56], [-6.83, 3.21, 23.23], [-6.82, 0.69, 24.08], [-13.66, 6.94, 7.44], [-0.0, 4.42, 6.58], [-2.28, 3.75, 8.0], [-2.27, 0.88, 8.14], [-2.28, 7.42, 10.8], [-2.28, 4.64, 10.71], [-4.55, 3.74, 12.05], [-4.55, 0.95, 12.05], [0.0, 0.02, 14.68], [0.0, 4.66, 14.68], [-2.28, 3.74, 16.0], [-2.28, 0.95, 16.0], [-2.28, 0.02, 18.63], [-2.28, 4.66, 18.63], [-4.55, 3.7, 19.9], [-4.55, 0.91, 19.98], [-13.65, 7.44, 22.7], [-13.66, 4.57, 22.58], [-2.27, 3.2, 23.28], [-2.26, 0.68, 24.13], [-9.11, 6.94, 7.44], [-9.11, 4.42, 6.58], [-11.39, 3.75, 8.0], [-11.38, 0.88, 8.14], [-11.39, 7.42, 10.8], [-11.39, 4.64, 10.71], [-13.66, 3.74, 12.05], [-13.66, 0.95, 12.05], [-9.11, 0.02, 14.68], [-9.11, 4.66, 14.68], [-11.39, 3.74, 16.0], [-11.39, 0.95, 16.0], [-11.39, 0.02, 18.63], [-11.39, 4.66, 18.63], [-13.66, 3.69, 19.91], [-13.66, 0.9, 19.99], [-9.12, 0.03, 22.68], [-9.11, 4.6, 22.56], [-11.37, 3.2, 23.28], [-11.38, 0.68, 24.13], [-3.31, 2.26, 45.25], [-5.02, 0.4, 44.44], [-5.02, 4.11, 44.44], [-5.02, 0.4, 42.67], [-5.02, 4.11, 42.67], [-6.73, 4.55, 42.67], [-3.31, 3.68, 42.68], [-4.66, 5.97, 42.67], [-5.38, 2.26, 42.66], [-5.02, 0.4, 40.91], [-5.02, 4.12, 40.91], [-3.31, 2.26, 39.51], [-6.72, 2.26, 39.51], [-5.01, 0.4, 38.15], [-5.02, 4.11, 38.15], [-5.01, 0.4, 36.38], [-5.01, 4.12, 36.38], [-6.72, 4.55, 36.38], [-3.31, 3.69, 36.38], [-4.64, 5.97, 36.38], [-5.39, 2.26, 36.38], [-5.01, 0.4, 34.62], [-5.01, 4.12, 34.62], [-3.31, 2.26, 33.25], [-6.72, 2.26, 33.25], [-4.84, 0.4, 31.88], [-5.18, 4.12, 31.87], [-5.02, 0.35, 30.13], [-5.01, 4.07, 30.12], [-6.72, 4.43, 29.88], [-3.31, 3.66, 30.37], [-4.66, 5.93, 30.13], [-5.37, 2.21, 30.13], [-5.23, 0.3, 28.38], [-4.81, 4.04, 28.37], [-6.72, 2.33, 27.57], [-10.14, 2.26, 45.25], [-11.85, 0.4, 44.44], [-11.86, 4.11, 44.44], [-11.85, 0.4, 42.67], [-11.85, 4.11, 42.67], [-13.56, 4.55, 42.67], [-10.14, 3.68, 42.68], [-11.49, 5.97, 42.67], [-12.21, 2.26, 42.66], [-11.85, 0.4, 40.91], [-11.85, 4.12, 40.91], [-10.14, 2.26, 39.51], [-13.56, 2.26, 39.51], [-11.85, 0.4, 38.15], [-11.85, 4.11, 38.15], [-11.85, 0.4, 36.38], [-11.85, 4.12, 36.38], [-13.56, 4.55, 36.38], [-10.14, 3.69, 36.38], [-11.47, 5.97, 36.38], [-12.22, 2.26, 36.38], [-11.85, 0.4, 34.62], [-11.84, 4.12, 34.62], [-10.14, 2.26, 33.25], [-13.56, 2.26, 33.25], [-11.67, 0.4, 31.87], [-12.02, 4.12, 31.86], [-11.86, 0.35, 30.12], [-11.84, 4.07, 30.11], [-13.56, 4.43, 29.87], [-10.14, 3.66, 30.37], [-11.49, 5.92, 30.12], [-12.21, 2.21, 30.12], [-12.06, 0.3, 28.37], [-11.64, 4.03, 28.35], [-13.56, 2.32, 27.52], [-6.73, 5.98, 45.25], [-8.44, 4.12, 44.44], [-8.44, 0.39, 44.44], [-8.43, 4.12, 42.67], [-8.43, 0.4, 42.67], [-10.14, 0.83, 42.67], [-6.73, 7.39, 42.68], [-8.08, 2.26, 42.67], [-8.79, 5.97, 42.66], [-8.43, 4.11, 40.91], [-8.43, 0.4, 40.91], [-6.72, 5.97, 39.51], [-10.14, 5.97, 39.51], [-8.43, 4.12, 38.15], [-8.43, 0.4, 38.15], [-8.43, 4.12, 36.38], [-8.43, 0.4, 36.38], [-10.14, 0.83, 36.38], [-6.72, 7.41, 36.38], [-8.06, 2.25, 36.38], [-8.8, 5.98, 36.38], [-8.43, 4.12, 34.62], [-8.43, 0.4, 34.62], [-6.72, 5.97, 33.25], [-10.14, 5.97, 33.25], [-8.27, 4.11, 31.87], [-8.61, 0.4, 31.88], [-8.44, 4.07, 30.12], [-8.42, 0.35, 30.13], [-10.14, 0.71, 29.88], [-6.72, 7.38, 30.4], [-8.07, 2.21, 30.12], [-8.79, 5.93, 30.14], [-8.64, 4.04, 28.37], [-8.22, 0.3, 28.38], [-10.14, 6.09, 27.54], [-13.56, 5.98, 45.25], [-1.61, 4.12, 44.44], [-1.61, 0.39, 44.44], [-1.6, 4.12, 42.67], [-1.6, 0.4, 42.67], [-3.31, 0.83, 42.67], [-13.56, 7.39, 42.68], [-1.25, 2.26, 42.67], [-1.96, 5.97, 42.66], [-1.6, 4.11, 40.91], [-1.6, 0.4, 40.91], [-13.56, 5.97, 39.51], [-3.31, 5.97, 39.51], [-1.6, 4.12, 38.15], [-1.6, 0.4, 38.15], [-1.6, 4.12, 36.38], [-1.6, 0.4, 36.38], [-3.31, 0.83, 36.38], [-13.55, 7.41, 36.38], [-1.23, 2.25, 36.38], [-1.97, 5.98, 36.38], [-1.6, 4.12, 34.62], [-1.6, 0.4, 34.62], [-13.56, 5.97, 33.25], [-3.31, 5.97, 33.25], [-1.43, 4.11, 31.86], [-1.77, 0.4, 31.87], [-1.61, 4.07, 30.11], [-1.59, 0.35, 30.12], [-3.31, 0.71, 29.88], [-13.56, 7.38, 30.39], [-1.24, 2.21, 30.12], [-1.96, 5.92, 30.12], [-1.81, 4.03, 28.36], [-1.39, 0.3, 28.37], [-3.31, 6.09, 27.54]], "largest_force_eV_per_A": 0.04}, "notes_on_the_results": {"warnings": ["RbAlF₄'s bare levels, and so the dipole, are those of its partly filled plane, and may be far from a real surface's. So may the line-up, where the crystals hardly bond."]}, "run_times": ["structure search with the learned potential PET-MAD and D3 (204 atoms): 888 s on 16 vCPUs (AMD EPYC).", "r²SCAN+rVV10 potentials and edges of a bulk crystal in our DFT code, 2 runs (4 to 12 atoms): 7 to 13 s each on 16 vCPUs (AMD EPYC).", "HSE06 band edges of a bulk crystal in our DFT code, 2 runs (4 to 12 atoms): 9 to 11 s each on 16 vCPUs (AMD EPYC).", "r²SCAN+rVV10 relaxation of a slab in our DFT code, 3 runs (60 to 204 atoms): 22 to 441 s each on 16 vCPUs (AMD EPYC).", "r²SCAN+rVV10 single point of a slab in our DFT code, 3 runs (60 to 204 atoms): 35 to 258 s each on 16 vCPUs (AMD EPYC)."]}